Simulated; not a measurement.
{"formula": "Cs2PaAt6", "space_group": "Fm-3m", "property": "effective masses", "method": {"name": "r²SCAN+rVV10 without spin–orbit coupling or phonons, as the bare bands' conductivity masses, averaged over each edge's carriers at 300 K", "program": "The DFT code and BoltzTraP2 26.3.1"}, "notes": ["The distance to the next band is the least at one k-point, among the states within 0.1 eV of the edge.", "The masses are averaged over magnetic domains.", "The moments are held in their order, which a real crystal may have lost at 300 K. Another order, even of nearly the same energy, can halve or double a heavy mass.", "Values are capped at 50 mₑ. A heavier mass is only rough, and the interpolation's noise can make it far too light.", "In reality an actinide's 5f bands are much changed by spin–orbit coupling and by correlation, which are left out, so the figures for any edge that is made of them are only a rough guide.", "The remaining notes are on the crystal's structure and ground state.", "Nearly all the compounds of At from which the hull is built are copies of like elements' compounds, so a missing competing phase is likelier than usual.", "Few compounds of Pa have been made, so a missing competing phase is likelier than usual.", "Spin–orbit coupling, left out unless a result names it, is strong in At. In our r²SCAN tests it raised four astatides' formation energies by 0.2 eV per At atom, lowered KAtF₄'s by as much, and narrowed the astatides' gaps by up to 0.9 eV.", "A partly filled 5f shell has several states in r²SCAN, and a calculation can end in one that is up to 0.1 eV per atom above the lowest, with another gap and another ranking of the magnetic orders.", "With moments on an open 5f shell, the gap in r²SCAN+rVV10 was typically one to two thirds of HSE06's in our tests, both without spin–orbit coupling, which may narrow them.", "With spin–orbit coupling a gap in r²SCAN+rVV10 is usually too narrow, so it needn't be nearer the real one than the gap without.", "r²SCAN+rVV10 can choose the wrong magnetic order, or give one to a crystal that really has none."], "caution": "Some of these results are doubtful; see the notes after them.", "values": {"electron_mass_mₑ": 7.0, "electron_density_of_states_mass_mₑ": 8.4, "effective_density_of_conduction_states_at_300_K_per_cm3": 6.1e+20, "distance_to_the_next_conduction_band_of_its_spin_eV": 0.0, "hole_mass_mₑ": "over 50", "hole_density_of_states_mass_mₑ": 19, "effective_density_of_valence_states_at_300_K_per_cm3": 2.1e+21, "distance_to_the_next_valence_band_of_its_spin_eV": 1.03}, "structure": {"cell": {"a": 12.153}, "sites": [["Cs", "8c", 0.25, 0.25, 0.25], ["Pa", "4a", 0, 0, 0], ["At", "24e", 0.2563, 0, 0]], "relaxed_in": "r²SCAN+rVV10", "starting_structure": "a guess, made by putting other elements into another crystal's structure, with its cell estimated from like compounds, by learned potentials and a fit to DFT's volumes"}, "ground_state": {"method": "r²SCAN+rVV10", "program": "dft", "energy_above_hull_meV_per_atom": 0, "magnetic_order": "antiferromagnetic"}, "notes_on_the_results": {"notes": ["Holes: 14000 mₑ in all directions. Their density-of-states mass, with all bands and valleys, is 19.2 mₑ. At the edge's own wavevector, the next band of its spin lies 1.45 eV lower. Among the states within 0.1 eV of the edge, that vertical distance falls to about 1.03 eV.", "HSE06 puts a band edge in another valley, so the masses may differ from these.", "The gap of these bands, 1.11 eV, is well under HSE06's, 3.15, so their edges may be other states than the real ones, or have other shapes.", "The magnetic cell is twice as large as the crystal's primitive cell. That folds the bands, so the next band can be the same one, brought from another wavevector.", "A check of the slopes at some points suggests that the interpolation makes the holes about 9% too light.", "The remaining notes are on the crystal's structure and ground state.", "The ground state's moments on protactinium are the spins alone, without the orbital moments that spin–orbit coupling brings. The real moments on protactinium, and their order, may be quite different, or they may vanish.", "The spins lie 8.6 Å or more apart and hardly couple, so they would be paramagnetic at all but the lowest temperatures.", "The ground state's band edges weren't searched for again with spin–orbit coupling, so its gap with that may be too wide."], "on_the_method": {"known_error": "We have no test on magnets or on bands as narrow as its electrons' and holes', whose masses depend strongly on the functional, and whose real carriers often hop as small polarons."}}, "run_times": {"this_property": ["r²SCAN+rVV10 single point with band energies, 6 runs (18 atoms, 54 k-points, spin-polarised): from 57 s (bands at 1 k-point) to 11 min (bands at 320 k-points) on 16 vCPUs (Intel Xeon), summing to 35 min.", "BoltzTraP2, band interpolation and Boltzmann transport (18 atoms, 8 bands, 233 irreducible k-points): 2 s on 4 vCPUs (Intel Xeon).", "Together these used 9.4 vCPU-hours."]}}